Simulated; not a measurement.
{"material": "amorphous Ge₃₇Si₁₀S₅₃", "family": "chalcogenide glasses", "design": {"Ge": 37, "As": 0, "Sb": 0, "Si": 10, "Ga": 0, "chalcogens": {"S": 100}}, "nominal_atomic_percent": {"Ge": 37, "Si": 10, "S": 53.0}, "method": "One small cell of this glass, which a learned potential quenched from the melt. r²SCAN-D3 in the DFT code relaxed the atoms without spin, in a cell whose volume the potential had set, and HSE06 was run on the result. A gap lies between a cell's highest filled and lowest empty levels at Γ. The gap without tail states leaves about four orbitals per hundred atoms out of each band. The formation energy is from the elements' crystals, with no correction. The quench is many orders of magnitude faster than any real melt's, and the glass has no hydrogen or pores, so a deposited film may be denser or lighter. This composition may crystallise or unmix when it is really melted. In tests r²SCAN-D3 lowered the potential's resting cells by 20 to 75 meV/atom, so the potential's structures are approximate.", "check_against_measurements": "None of these values has been checked against measurements.", "atoms_in_the_cell": {"Ge": 30, "S": 43, "Si": 8}, "shows_crystalline_order": false, "formation_energy_ev_per_atom": -0.301, "r2scan_gap_ev": 0.862, "r2scan_gap_without_tail_states_ev": 1.95, "hse06_gap_ev": 1.234, "hse06_gap_without_tail_states_ev": 2.393, "relaxation": {"converged": true, "steps": 26, "energy_change_ev": -1.95, "largest_force_left_ev_per_angstrom": 0.034}, "structure_from_the_learned_potential": {"cubic_cell_side_angstrom": 12.677, "positions_angstrom": {"Ge": [[1.006, 9.762, 3.476], [4.512, 3.847, 0.269], [3.482, 4.29, 7.426], [12.407, 1.513, 0.505], [8.384, 11.829, 0.95], [4.417, 9.365, 5.287], [5.233, 6.215, 2.994], [7.378, 10.16, 5.716], [1.571, 12.127, 4.047], [12.272, 1.079, 4.138], [5.83, 5.105, 8.023], [10.099, 5.4, 2.236], [5.473, 11.128, 8.953], [0.432, 8.83, 7.601], [7.411, 1.345, 9.392], [3.263, 5.321, 4.398], [0.12, 8.072, 5.101], [4.576, 7.51, 11.485], [6.54, 11.977, 2.786], [0.683, 3.885, 0.656], [9.876, 5.898, 7.851], [6.474, 1.48, 5.293], [1.796, 7.221, 0.933], [11.129, 3.316, 4.88], [7.955, 4.403, 6.985], [9.054, 11.388, 10.873], [5.777, 7.628, 8.248], [9.083, 2.313, 1.787], [7.471, 3.112, 3.609], [0.764, 5.694, 4.432]], "S": [[6.45, 4.599, 10.184], [12.575, 1.423, 7.984], [4.895, 0.887, 9.004], [10.877, 0.799, 2.16], [3.62, 0.054, 3.169], [7.74, 6.79, 12.294], [12.658, 4.469, 6.155], [2.661, 2.988, 1.744], [4.464, 0.583, 12.455], [8.029, 12.643, 4.436], [11.551, 1.056, 11.117], [10.077, 9.269, 11.125], [1.976, 12.08, 10.086], [2.617, 9.139, 8.312], [4.043, 6.184, 0.865], [11.246, 12.172, 5.437], [6.143, 9.863, 3.654], [8.012, 2.107, 7.075], [2.715, 8.663, 2.545], [9.895, 5.031, 10.018], [11.334, 6.936, 0.931], [2.109, 2.597, 10.556], [3.189, 6.077, 10.193], [9.831, 3.938, 0.454], [8.143, 7.499, 8.807], [1.995, 11.928, 6.301], [10.637, 8.018, 4.355], [7.823, 11.728, 8.78], [0.064, 7.384, 9.363], [12.095, 10.099, 1.864], [1.235, 12.504, 0.78], [7.9, 4.98, 4.802], [12.258, 4.314, 2.867], [7.796, 1.268, 0.272], [5.392, 11.189, 6.566], [3.072, 6.382, 6.413], [5.967, 4.105, 2.186], [11.991, 10.685, 8.369], [6.226, 7.944, 5.997], [2.454, 8.805, 11.759], [7.071, 10.34, 12.024], [3.799, 3.325, 5.318], [8.792, 8.902, 1.875]], "Si": [[8.057, 5.988, 10.329], [0.66, 1.083, 9.947], [8.501, 8.797, 12.422], [12.676, 12.16, 7.013], [2.971, 0.869, 1.322], [10.856, 8.47, 2.271], [3.429, 0.886, 10.584], [2.054, 7.818, 9.87]]}}, "structure_relaxed_by_dft": {"cubic_cell_side_angstrom": 12.677, "positions_angstrom": {"Ge": [[1.102, 9.838, 3.342], [4.469, 4.019, 0.254], [3.259, 4.109, 7.53], [12.445, 1.486, 0.538], [8.388, 12.112, 0.803], [4.407, 9.366, 5.428], [5.917, 6.186, 3.292], [7.472, 10.158, 5.472], [1.649, 12.219, 3.98], [12.366, 1.186, 4.088], [5.535, 5.252, 8.047], [10.202, 5.555, 2.162], [5.514, 10.398, 8.973], [0.474, 8.843, 7.468], [6.993, 1.847, 9.496], [3.738, 5.164, 4.462], [0.319, 8.139, 5.009], [4.546, 7.26, 11.234], [6.409, 11.806, 2.62], [12.656, 4.018, 0.58], [9.807, 5.839, 7.71], [6.168, 1.361, 5.414], [1.992, 7.263, 0.851], [11.386, 3.488, 4.758], [7.667, 4.593, 6.966], [8.161, 11.005, 11.252], [5.976, 7.741, 8.27], [9.21, 2.449, 1.926], [7.297, 3.049, 3.663], [1.361, 5.858, 4.837]], "S": [[6.494, 4.519, 10.073], [12.373, 1.357, 8.094], [4.709, 1.452, 8.965], [10.903, 0.778, 2.189], [3.779, 0.163, 3.143], [7.998, 6.407, 12.374], [0.169, 4.508, 6.185], [2.747, 3.154, 1.692], [4.495, 0.769, 12.386], [7.788, 12.55, 4.304], [11.529, 0.775, 11.263], [9.85, 9.456, 11.44], [2.072, 12.131, 10.014], [2.606, 9.06, 8.196], [4.285, 6.372, 0.811], [11.334, 12.251, 5.332], [5.996, 9.763, 3.574], [7.7, 2.26, 7.145], [2.838, 8.912, 2.312], [10.017, 4.805, 9.843], [11.416, 7.095, 0.877], [1.829, 2.593, 10.694], [2.905, 5.892, 10.105], [10.201, 3.89, 0.43], [8.284, 7.448, 8.919], [2.052, 12.136, 6.256], [10.841, 7.868, 4.396], [7.68, 11.36, 9.109], [12.604, 7.42, 9.14], [12.006, 10.235, 1.994], [1.358, 12.604, 0.871], [7.78, 5.041, 4.688], [12.344, 4.583, 2.895], [7.98, 1.561, 0.26], [5.537, 11.074, 6.695], [3.084, 6.307, 6.432], [6.313, 4.212, 1.935], [12.035, 10.655, 8.194], [6.167, 7.833, 5.969], [2.517, 8.766, 11.573], [6.603, 9.577, 12.211], [3.794, 3.144, 5.383], [8.727, 8.768, 2.079]], "Si": [[8.246, 5.804, 10.315], [0.573, 0.977, 10.013], [8.405, 8.495, 12.628], [0.029, 12.239, 6.948], [3.076, 1.089, 1.321], [10.839, 8.512, 2.321], [3.362, 1.08, 10.559], [1.938, 7.724, 9.765]]}}, "run_times": ["a learned potential's quench at 0.5 K/ps in LAMMPS, 4 melts to a run, 4 runs (400 atoms): 5,573 to 8,247 s each on 4 vCPUs (AMD EPYC, Intel Xeon).", "a learned potential's quench of 6 small cells in LAMMPS (81 atoms): 250 s on 4 vCPUs (AMD EPYC).", "r²SCAN-D3 relaxation, 6 runs (79 to 81 atoms): 90 to 247 s each on 16 vCPUs (AMD EPYC, Intel Xeon).", "r²SCAN-D3 single point, 6 runs (79 to 81 atoms): 7 to 16 s each on 16 vCPUs (AMD EPYC, Intel Xeon).", "HSE06 single point, 6 runs (79 to 81 atoms): 15 to 50 s each on 16 vCPUs (AMD EPYC, Intel Xeon)."]}